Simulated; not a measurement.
{"series": "On Rh(111) with an adatom, one Rh atom takes 2 of an anionic ligand", "what_changes": "the ligand", "about": "These values are gathered from the members' own records, and the series may have further members that aren't given here. A pair of members is compared in the methods that have both. The methods disagree on it if two put it in opposite orders, each by more than any stated margin, and it's otherwise too close to tell if one is within that margin. Signs are counted likewise. A percentage is null where the mean size is within the margin. Agreement between methods doesn't show that they're right.", "quantities": [{"quantity": "the energy to take up the last ligand from its acid, in eV", "methods_and_checks": ["A model of a step in thermal atomic layer etching. Materials and reagents are varied systematically, so this pair needn't be a known or workable etch. Each value is the energy of its equation's right side less the left, so a large positive one is a very unfavourable step. What isn't in square brackets is a gas. Each gas is the one written molecule, though some would condense or form dimers, as those of Al and Ga do strongly. Plane-wave PAW DFT, with no zero-point terms. Learned potentials proposed the structures, r²SCAN+rVV10 converged them, and any other method is a single point on those. RPBE has no dispersion term, so can put a state that dispersion binds, as it does a large adsorbed molecule, far too high. This sort of step hasn't been checked against measurements on surfaces."], "members": [{"member": "HCOO", "note": "[Rh with 1 HCOO] + HCOOH → [Rh with 2 HCOO] + 0.5 H₂. Its own record lists a doubt.", "r²SCAN+rVV10": -1.04, "rev-vdW-DF2": -0.83, "RPBE": -0.14}, {"member": "acac", "note": "[Rh with 1 acac] + Hacac → [Rh with 2 acac] + 0.5 H₂. A ligand's carbon atoms bond to the terrace. acac is acetylacetonate. Its own record lists a doubt.", "r²SCAN+rVV10": -2.38, "rev-vdW-DF2": -1.85, "RPBE": 0.53}, {"member": "hfac", "note": "[Rh with 1 hfac] + Hhfac → [Rh with 2 hfac] + 0.5 H₂. A ligand's carbon atoms bond to the terrace. hfac is hexafluoroacetylacetonate. Its own record lists a doubt.", "r²SCAN+rVV10": -3.03, "rev-vdW-DF2": -2.34, "RPBE": 0.1}], "agreement": {"margin": 0.03, "all methods but RPBE": {"on_each_member's_sign": {"agree": 3, "disagree": 0}, "on_each_pair's_order": {"agree": 3, "disagree": 0}}, "all methods": {"on_each_member's_sign": {"agree": 1, "disagree": 2}, "on_each_pair's_order": {"agree": 1, "disagree": 2}}, "rev-vdW-DF2 against r²SCAN+rVV10": {"on_each_member's_sign": {"agree": 3, "disagree": 0}, "on_each_pair's_order": {"agree": 3, "disagree": 0}, "mean_difference": 0.477, "mean_absolute_difference_as_percent_of_the_mean_size": 22.2, "mean_absolute_difference_in_changes_between_members_as_percent_of_their_mean_size": 24.1}, "RPBE against r²SCAN+rVV10": {"on_each_member's_sign": {"agree": 1, "disagree": 2}, "on_each_pair's_order": {"agree": 1, "disagree": 2}, "mean_difference": 2.31, "mean_absolute_difference_as_percent_of_the_mean_size": 107.6, "mean_absolute_difference_in_changes_between_members_as_percent_of_their_mean_size": 112.1}}}, {"quantity": "the energy for the atom to leave with its ligands, in eV", "methods_and_checks": ["A model of a step in thermal atomic layer etching. Materials and reagents are varied systematically, so this pair needn't be a known or workable etch. Each value is the energy of its equation's right side less the left, so a large positive one is a very unfavourable step. What isn't in square brackets is a gas. Each gas is the one written molecule, though some would condense or form dimers, as those of Al and Ga do strongly. Plane-wave PAW DFT, with no zero-point terms. Learned potentials proposed the structures, r²SCAN+rVV10 converged them, and any other method is a single point on those. RPBE has no dispersion term, so can put a state that dispersion binds, as it does a large adsorbed molecule, far too high. This sort of step hasn't been checked against measurements on surfaces."], "members": [{"member": "HCOO", "note": "[Rh with 2 HCOO] → [flat surface] + Rh(HCOO)₂. Its own record lists a doubt.", "r²SCAN+rVV10": 3.85, "rev-vdW-DF2": 3.65, "RPBE": 2.17}, {"member": "acac", "note": "[Rh with 2 acac] → [flat surface] + Rh(acac)₂. A ligand's carbon atoms bond to the terrace. Its own record lists a doubt.", "r²SCAN+rVV10": 4.43, "rev-vdW-DF2": 3.67, "RPBE": -0.08}, {"member": "hfac", "note": "[Rh with 2 hfac] → [flat surface] + Rh(hfac)₂. A ligand's carbon atoms bond to the terrace. Its own record lists a doubt.", "r²SCAN+rVV10": 5.2, "rev-vdW-DF2": 4.01, "RPBE": -0.4}], "agreement": {"margin": 0.03, "all methods but RPBE": {"on_each_member's_sign": {"agree": 3, "disagree": 0}, "on_each_pair's_order": {"agree": 2, "disagree": 0, "too_close_to_tell": 1}}, "all methods": {"on_each_member's_sign": {"agree": 1, "disagree": 2}, "on_each_pair's_order": {"agree": 0, "disagree": 3}}, "rev-vdW-DF2 against r²SCAN+rVV10": {"on_each_member's_sign": {"agree": 3, "disagree": 0}, "on_each_pair's_order": {"agree": 2, "disagree": 0, "too_close_to_tell": 1}, "mean_difference": -0.717, "mean_absolute_difference_as_percent_of_the_mean_size": 15.9, "mean_absolute_difference_in_changes_between_members_as_percent_of_their_mean_size": 73.3}, "RPBE against r²SCAN+rVV10": {"on_each_member's_sign": {"agree": 1, "disagree": 2}, "on_each_pair's_order": {"agree": 0, "disagree": 3}, "mean_difference": -3.93, "mean_absolute_difference_as_percent_of_the_mean_size": 87.5, "mean_absolute_difference_in_changes_between_members_as_percent_of_their_mean_size": 290.4}}}, {"quantity": "the energy of the whole removal from this site, in eV", "methods_and_checks": ["A model of a step in thermal atomic layer etching. Materials and reagents are varied systematically, so this pair needn't be a known or workable etch. Each value is the energy of its equation's right side less the left, so a large positive one is a very unfavourable step. What isn't in square brackets is a gas. Each gas is the one written molecule, though some would condense or form dimers, as those of Al and Ga do strongly. Plane-wave PAW DFT, with no zero-point terms. Learned potentials proposed the structures, r²SCAN+rVV10 converged them, and any other method is a single point on those. RPBE has no dispersion term, so can put a state that dispersion binds, as it does a large adsorbed molecule, far too high. This sort of step hasn't been checked against measurements on surfaces."], "members": [{"member": "HCOO", "note": "[surface] + 2 HCOOH → [flat surface] + Rh(HCOO)₂ + H₂. Its own record lists a doubt.", "r²SCAN+rVV10": 1.4, "rev-vdW-DF2": 1.58, "RPBE": 1.48}, {"member": "acac", "note": "[surface] + 2 Hacac → [flat surface] + Rh(acac)₂ + H₂. Its own record lists a doubt.", "r²SCAN+rVV10": 0.33, "rev-vdW-DF2": 0.42, "RPBE": 0.57}, {"member": "hfac", "note": "[surface] + 2 Hhfac → [flat surface] + Rh(hfac)₂ + H₂. Its own record lists a doubt.", "r²SCAN+rVV10": 0.08, "rev-vdW-DF2": 0.19, "RPBE": 0.38}], "agreement": {"margin": 0.03, "all methods but RPBE": {"on_each_member's_sign": {"agree": 3, "disagree": 0}, "on_each_pair's_order": {"agree": 3, "disagree": 0}}, "all methods": {"on_each_member's_sign": {"agree": 3, "disagree": 0}, "on_each_pair's_order": {"agree": 3, "disagree": 0}}, "rev-vdW-DF2 against r²SCAN+rVV10": {"on_each_member's_sign": {"agree": 3, "disagree": 0}, "on_each_pair's_order": {"agree": 3, "disagree": 0}, "mean_difference": 0.127, "mean_absolute_difference_as_percent_of_the_mean_size": 21.0, "mean_absolute_difference_in_changes_between_members_as_percent_of_their_mean_size": 6.8}, "RPBE against r²SCAN+rVV10": {"on_each_member's_sign": {"agree": 3, "disagree": 0}, "on_each_pair's_order": {"agree": 3, "disagree": 0}, "mean_difference": 0.207, "mean_absolute_difference_as_percent_of_the_mean_size": 34.3, "mean_absolute_difference_in_changes_between_members_as_percent_of_their_mean_size": 16.7}}}, {"quantity": "the energy of the whole removal from the bulk crystal, in eV", "methods_and_checks": ["A model of a step in thermal atomic layer etching. Materials and reagents are varied systematically, so this pair needn't be a known or workable etch. Each value is the energy of its equation's right side less the left, so a large positive one is a very unfavourable step. What isn't in square brackets is a gas. Each gas is the one written molecule, though some would condense or form dimers, as those of Al and Ga do strongly. Plane-wave PAW DFT, with no zero-point terms. Learned potentials proposed the structures, r²SCAN+rVV10 converged them, and any other method is a single point on those. RPBE has no dispersion term, so can put a state that dispersion binds, as it does a large adsorbed molecule, far too high. This sort of step hasn't been checked against measurements on surfaces."], "members": [{"member": "HCOO", "note": "[Rh's share of the crystal] + 2 HCOOH → Rh(HCOO)₂ + H₂. Its own record lists a doubt.", "r²SCAN+rVV10": 2.99, "rev-vdW-DF2": 3.2, "RPBE": 2.78}, {"member": "acac", "note": "[Rh's share of the crystal] + 2 Hacac → Rh(acac)₂ + H₂. Its own record lists a doubt.", "r²SCAN+rVV10": 1.92, "rev-vdW-DF2": 2.04, "RPBE": 1.87}, {"member": "hfac", "note": "[Rh's share of the crystal] + 2 Hhfac → Rh(hfac)₂ + H₂. Its own record lists a doubt.", "r²SCAN+rVV10": 1.67, "rev-vdW-DF2": 1.81, "RPBE": 1.68}], "agreement": {"margin": 0.03, "all methods but RPBE": {"on_each_member's_sign": {"agree": 3, "disagree": 0}, "on_each_pair's_order": {"agree": 3, "disagree": 0}}, "all methods": {"on_each_member's_sign": {"agree": 3, "disagree": 0}, "on_each_pair's_order": {"agree": 3, "disagree": 0}}, "rev-vdW-DF2 against r²SCAN+rVV10": {"on_each_member's_sign": {"agree": 3, "disagree": 0}, "on_each_pair's_order": {"agree": 3, "disagree": 0}, "mean_difference": 0.157, "mean_absolute_difference_as_percent_of_the_mean_size": 7.1, "mean_absolute_difference_in_changes_between_members_as_percent_of_their_mean_size": 6.8}, "RPBE against r²SCAN+rVV10": {"on_each_member's_sign": {"agree": 3, "disagree": 0}, "on_each_pair's_order": {"agree": 3, "disagree": 0}, "mean_difference": -0.0833, "mean_absolute_difference_as_percent_of_the_mean_size": 4.1, "mean_absolute_difference_in_changes_between_members_as_percent_of_their_mean_size": 16.7}}}]}